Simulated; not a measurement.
{"material": "Fd-3m TiW(111) [bcc (111)] on P-3m1 CaZn₂P₂(0001)", "family": "metals on semiconductors and insulators", "design": {"substrate": "CaZn2P2", "film": "TiW", "fit": 1}, "method": "One abrupt interface between two stoichiometric slabs in vacuum, at 0 K, with the film strained to the substrate. Indices are on the axes of each space group's standard setting. Each crystal was relaxed beforehand in r²SCAN+rVV10 in VASP. The learned potential PET-MAD ranked its faces and endings, and with D3 chose the arrangement, and but for magnetic metals and some other magnets set the film's thinning and inner displacements and each slab's far face, which DFT holds as they are. r²SCAN+rVV10 in our DFT code (PAW, 480 eV, dipole correction) relaxed up to 6 Å on each side of the interface, and the same atoms of each slab alone, for up to three pairs of endings. The values are those of the pair with the highest work of separation less the cost of its two cuts, which is the potential's less what the bare slabs gain in DFT. Band edges are those of the unstrained bulk crystals in HSE06, plus any spin–orbit shift from r²SCAN in VASP, lined up by the atoms' potentials in each slab's middle, and followed to the interface along any field there.", "check_against_measurements": {"summary": "The barriers were compared with published measurements on 249 pairs, whatever face was measured and with a pair's two barriers related by its measured gap, and were 0.45 eV off for electrons and 0.53 for holes (root mean square), with the largest misses on wide gaps. Their differences between two substrates under one metal beat predicting none, though for electrons only narrowly without the gaps of over 5 eV, but those between two metals on one substrate didn't: they were 0.44 eV off against 0.38, though 70% of those measured at 0.2 eV or more had the right sign. The works were compared with those of 62 pairs, mostly from liquid drops on ceramics or glass and then raised by 28% (the median by which the solid metals' calculated surface energies exceed their liquids' measured surface tensions), and were 0.76 J/m² too high on average, most of all on nitrides, SiC and diamond, and their differences were worse than predicting none (1.04 against 0.54 J/m²). The dipole is unchecked. Where two metals' barriers were calculated to differ by 0.65 eV or more, the measured difference was typically a third of that, so a ranking of metals is the calculation's, and may not hold in real contacts. The 25 electron barriers that were calculated at 0.6 eV or less, with 1.5 eV or more for holes, were 0.5 eV too low on average. About a fifth of the library was added after this comparison: most of its magnets, ordered alloys and semimetals, every crystal of over 24 atoms, and those with Pr, Nd or a noble gas. Eleven electron barriers with those metals, seven of them Cr's, were then 0.77 eV off, or 0.43 without Cr on BN, which was 2.2 eV too low. Three more were stopped unfinished.", "properties": {"electron barrier": {"bar": "missed, with an error in a change of substrate of 0.63 eV, against a bar of 0.40 and 1.31 for predicting no change", "least_change_taken_as_resolved": "0.65 eV"}, "hole barrier": {"bar": "missed, with an error in a change of substrate of 0.80 eV, against a bar of 0.40 and 1.71 for predicting no change", "least_change_taken_as_resolved": "0.8 eV"}}, "failed": {"a barrier's change between two metals on one substrate": "an error of 0.44 eV, against a bar of 0.40 and 0.38 for predicting no change", "work of separation": "an error in a change of 1.04 J/m², against a bar of 0.45 and 0.54 for predicting no change"}}, "known_limit": "Against measurements of liquid metals on crystals with a gap, this method's works of separation did worse than predicting no change. They are those of ideal, clean faces, and can be many times the measured ones, above all on diamond, SiC and nitrides.", "warnings": ["Under this face, TiW's ordered cell has planes with unlike shares of Ti and W, where a random alloy's are alike. So its bare levels and the values belong to this ordering and ending, and needn't be the alloy's.", "TiW is a small ordered cell, which stands for a crystal whose mixed atoms are usually disordered.", "Nothing tests how far the two crystals would react in time, or whether this interface could be grown. Other faces, endings or oxygen contents can give very different values."], "substrate": {"formula": "CaZn2P2", "space_group": "P-3m1", "lattice_lengths_A": [4.004, 4.004, 6.79], "face": "(0001)", "cells_in_the_ending": 1, "outer_planes_before_relaxing": "Zn, P at 0.7 Å, Ca at 2.5 Å", "on_the_relaxed_bare_face": "each element's outermost atom lies at a depth of 0.0 Å for Zn, 0.3 Å for P and 2.3 Å for Ca", "hse06_gap_eV": 1.5, "r2scan_rvv10_gap_without_spin_orbit_coupling_eV": 1.08, "spin_orbit_coupling_included": true, "bare_ionisation_energy_eV": 4.84, "bare_electron_affinity_eV": 3.34}, "film": {"formula": "TiW", "space_group": "Fd-3m", "lattice_lengths_A": [6.341, 6.341, 6.341], "face": "(111)", "cells_in_the_ending": 1, "outer_planes_before_relaxing": "Ti, Ti at 0.9 Å, W at 1.8 Å, W at 2.7 Å", "on_the_relaxed_bare_face": "each element's outermost atom lies at a depth of 0.0 Å for Ti and 1.5 Å for W", "note": "The lattice lengths are the unstrained crystal's, and the bare levels the strained film's.", "bare_work_function_eV": 3.44}, "fit": "3 cells of TiW(111) on 4 of CaZn₂P₂(0001), with [11-2] along [11-20], in 55.5 Å² and 128 atoms; the film is strained by +3.1% and +3.1% in the plane and −3.2% along its normal", "values": {"electron_barrier_eV": 1.0, "hole_barrier_eV": 0.5, "work_of_separation_J_per_m2": 2.9, "shortest_distance_across_A": 2.44, "interface_dipole_eV": -0.9}, "standard_errors": {"work_of_separation_J_per_m2": 0.06, "electron_barrier_eV": 0.02, "hole_barrier_eV": 0.02, "shortest_distance_across_A": 0.01}, "definitions": {"electron_barrier_eV": "The substrate's conduction edge less the Fermi level.", "hole_barrier_eV": "The Fermi level less the substrate's valence edge.", "work_of_separation_J_per_m2": "The energy to part the interface into two relaxed slabs, with the film still strained.", "shortest_distance_across_A": "The shortest distance between an atom of the substrate and one of the film.", "interface_dipole_eV": "How far joining raises the film's levels against the substrate's, from where a common vacuum level puts them.", "standard_errors": "Rough allowances for tied endings, a field in a slab, charge in r²SCAN's bands or a semimetal's gap on the k-mesh. They aren't statistical, and leave out the method's own error."}, "search": ["the learned potential PET-MAD, with D3's dispersion, relaxed 30 placings of 3 pairs of endings, and has a work of separation of 3.16 J/m² for this one", "CaZn₂P₂ ends, before relaxing and in one cell of its face, in Zn, P at 0.7 Å, Ca at 2.5 Å", "TiW ends, before relaxing and in one cell of its face, in Ti, Ti at 0.9 Å, W at 1.8 Å, W at 2.7 Å", "TiW's indices are on its ordered cell's axes, and its (111) is the (111) face of its parent bcc"], "other_endings": ["in the same DFT with TiW ending in Ti, W at 0.9 Å, W at 1.8 Å, Ti at 2.7 Å, which ranks 0.08 J/m² behind: electron barrier 0.96 eV, hole barrier 0.54 eV, dipole −0.91 eV and work of separation 2.78 J/m², with a bare work function of 3.39 eV for TiW and W–P nearest across (its joined cell's furthest atom, of Zn, moved 1.22 Å; less sure, for a rearranged joined cell)", "in the same DFT with TiW ending in W, W at 0.9 Å, Ti at 1.8 Å, Ti at 2.7 Å, which ranks 0.22 J/m² behind: electron barrier 0.62 eV, hole barrier 0.88 eV, dipole +0.53 eV and work of separation 2.75 J/m², with a bare work function of 4.49 eV for TiW and Ti–Zn nearest across (its joined cell's furthest atom, of Zn, moved 2.49 Å; less sure, for a rearranged joined cell and the start of a reaction or of mixing)", "another pair of endings ties with the first, in this ranking or in the potential's alone, so its values could have come first"], "bonding": "shortest distance across 2.44 Å (Ti–P, the film's atom first); contacts within 1.17 times their covalent radii and 0.7 Å of both atoms' shortest: Ti–P 7.2 per nm² at 2.44–2.47 Å, W–Zn 5.4 per nm² at 2.63–2.64 Å, Ti–Zn 34.2 per nm² at 2.76–3.06 Å", "structure": {"cell_A": [[8.007, 0.0, 0.0], [-4.004, 6.935, 0.0], [0.0, 0.0, 53.76]], "symbols": "Zn P Ca P Zn Zn P Ca P Zn Zn P Ca P Zn Zn P Ca P Zn Zn P Ca P Zn Zn P Ca P Zn Zn P Ca P Zn Zn P Ca P Zn Zn P Ca P Zn Zn P Ca P Zn Zn P Ca P Zn Zn P Ca P Zn Zn P Ca P Zn Zn P Ca P Zn Zn P Ca P Zn Zn P Ca P Zn W W Ti Ti W W Ti Ti W W Ti Ti W W Ti Ti W W Ti Ti W W Ti Ti W W Ti Ti W W Ti Ti W W Ti Ti W W Ti Ti W W Ti Ti W W Ti Ti", "substrate_atoms": 80, "positions_from_the_learned_potential_A": [[2.0, 1.16, 7.1], [-0.0, 2.31, 7.46], [4.0, 6.93, 9.37], [2.0, 1.16, 11.14], [0.0, 2.31, 11.84], [2.0, 1.16, 13.65], [0.0, 2.31, 14.35], [0.0, 0.0, 16.14], [2.0, 1.16, 17.92], [0.0, 2.31, 18.63], [2.0, 1.16, 20.44], [0.0, 2.31, 21.14], [0.0, 0.0, 22.93], [2.0, 1.16, 24.71], [0.0, 2.31, 25.42], [2.0, 1.16, 27.23], [0.01, 2.31, 27.92], [4.0, 6.93, 29.71], [1.92, 1.3, 31.35], [-1.0, 2.43, 32.86], [-0.0, 4.62, 7.1], [-2.0, 5.78, 7.46], [6.0, 3.47, 9.37], [-0.0, 4.62, 11.14], [-2.0, 5.78, 11.84], [0.0, 4.62, 13.65], [-2.0, 5.78, 14.35], [-2.0, 3.47, 16.14], [0.0, 4.62, 17.92], [-2.0, 5.78, 18.63], [0.0, 4.62, 20.44], [-2.0, 5.78, 21.14], [-2.0, 3.47, 22.93], [0.0, 4.62, 24.71], [-2.0, 5.78, 25.42], [0.0, 4.62, 27.23], [-2.01, 5.76, 27.92], [-1.95, 3.41, 29.71], [0.0, 4.61, 31.92], [-1.42, 6.58, 32.85], [6.0, 1.16, 7.1], [4.0, 2.31, 7.46], [-0.0, 6.93, 9.37], [6.01, 1.16, 11.14], [4.0, 2.31, 11.84], [6.01, 1.16, 13.65], [4.0, 2.31, 14.35], [4.0, 0.0, 16.14], [6.01, 1.16, 17.92], [4.0, 2.31, 18.63], [6.01, 1.16, 20.44], [4.0, 2.31, 21.14], [4.0, 0.0, 22.93], [6.01, 1.16, 24.71], [4.0, 2.31, 25.42], [6.01, 1.16, 27.23], [4.0, 2.31, 27.92], [-0.07, 6.91, 29.71], [5.92, 1.01, 31.36], [4.0, 2.31, 32.03], [4.0, 4.62, 7.1], [2.0, 5.78, 7.46], [2.0, 3.47, 9.37], [4.0, 4.62, 11.14], [2.0, 5.78, 11.84], [4.0, 4.62, 13.65], [2.0, 5.78, 14.35], [2.0, 3.47, 16.14], [4.0, 4.62, 17.92], [2.0, 5.78, 18.63], [4.0, 4.62, 20.44], [2.0, 5.78, 21.14], [2.0, 3.47, 22.93], [4.0, 4.62, 24.71], [2.0, 5.78, 25.42], [4.0, 4.62, 27.23], [1.99, 5.79, 27.92], [2.02, 3.54, 29.71], [4.17, 4.62, 31.36], [2.39, 4.87, 32.85], [1.31, 2.31, 46.66], [6.65, 2.31, 45.96], [7.99, 0.0, 45.32], [1.31, 2.32, 44.25], [6.65, 2.31, 43.39], [7.99, 0.0, 42.52], [1.31, 2.32, 41.63], [6.65, 2.32, 40.74], [7.99, 0.0, 39.86], [1.32, 2.32, 38.97], [6.67, 2.31, 38.11], [7.99, 0.01, 37.16], [1.33, 2.32, 36.28], [-1.29, 2.3, 35.45], [7.99, 0.01, 34.42], [1.62, 2.22, 33.62], [5.31, 4.63, 46.66], [2.65, 4.63, 45.96], [3.98, 2.32, 45.32], [5.32, 4.63, 44.25], [2.65, 4.63, 43.39], [3.98, 2.32, 42.52], [5.32, 4.63, 41.63], [2.65, 4.63, 40.74], [3.98, 2.32, 39.86], [5.32, 4.63, 38.97], [2.64, 4.64, 38.11], [3.99, 2.32, 37.28], [5.32, 4.62, 36.29], [2.63, 4.69, 35.45], [3.99, 2.32, 34.84], [5.09, 4.42, 33.63], [5.31, 0.0, 46.66], [2.65, 0.0, 45.96], [-0.02, 4.63, 45.32], [5.32, 0.0, 44.25], [2.65, 0.0, 43.39], [-0.02, 4.63, 42.52], [5.32, 0.01, 41.63], [2.65, 0.0, 40.74], [-0.02, 4.63, 39.86], [5.32, 0.0, 38.97], [-1.36, 6.93, 38.11], [-0.02, 4.63, 37.14], [5.32, 0.02, 36.29], [-1.39, 6.89, 35.45], [-0.01, 4.63, 34.38], [5.26, 0.31, 33.63]], "relaxed_positions_A": [[2.0, 1.16, 7.1], [-0.0, 2.31, 7.46], [4.0, 6.93, 9.37], [2.0, 1.16, 11.14], [0.0, 2.31, 11.84], [2.0, 1.16, 13.65], [0.0, 2.31, 14.35], [0.0, 0.0, 16.14], [2.0, 1.16, 17.92], [0.0, 2.31, 18.63], [2.0, 1.16, 20.44], [0.0, 2.31, 21.14], [0.0, 0.0, 22.93], [2.0, 1.16, 24.71], [0.0, 2.31, 25.42], [2.0, 1.16, 27.23], [0.01, 2.31, 27.93], [4.0, 6.93, 29.69], [1.91, 1.28, 31.4], [-0.91, 2.43, 32.85], [-0.0, 4.62, 7.1], [-2.0, 5.78, 7.46], [6.0, 3.47, 9.37], [-0.0, 4.62, 11.14], [-2.0, 5.78, 11.84], [0.0, 4.62, 13.65], [-2.0, 5.78, 14.35], [-2.0, 3.47, 16.14], [0.0, 4.62, 17.92], [-2.0, 5.78, 18.63], [0.0, 4.62, 20.44], [-2.0, 5.78, 21.14], [-2.0, 3.47, 22.93], [0.0, 4.62, 24.71], [-2.0, 5.78, 25.42], [0.0, 4.62, 27.23], [-2.0, 5.77, 27.93], [-1.97, 3.43, 29.72], [-0.02, 4.64, 31.94], [-1.47, 6.52, 32.86], [6.0, 1.16, 7.1], [4.0, 2.31, 7.46], [-0.0, 6.93, 9.37], [6.01, 1.16, 11.14], [4.0, 2.31, 11.84], [6.01, 1.16, 13.65], [4.0, 2.31, 14.35], [4.0, 0.0, 16.14], [6.01, 1.16, 17.92], [4.0, 2.31, 18.63], [6.01, 1.16, 20.44], [4.0, 2.31, 21.14], [4.0, 0.0, 22.93], [6.01, 1.16, 24.71], [4.0, 2.31, 25.42], [6.01, 1.16, 27.23], [4.01, 2.31, 27.92], [-0.06, 6.93, 29.72], [5.94, 1.03, 31.39], [4.0, 2.3, 32.06], [4.0, 4.62, 7.1], [2.0, 5.78, 7.46], [2.0, 3.47, 9.37], [4.0, 4.62, 11.14], [2.0, 5.78, 11.84], [4.0, 4.62, 13.65], [2.0, 5.78, 14.35], [2.0, 3.47, 16.14], [4.0, 4.62, 17.92], [2.0, 5.78, 18.63], [4.0, 4.62, 20.44], [2.0, 5.78, 21.14], [2.0, 3.47, 22.93], [4.0, 4.62, 24.71], [2.0, 5.78, 25.42], [4.0, 4.62, 27.23], [1.99, 5.78, 27.93], [2.01, 3.52, 29.72], [4.13, 4.62, 31.38], [2.35, 4.94, 32.84], [1.33, 2.32, 46.65], [6.67, 2.32, 45.95], [8.01, 0.01, 45.31], [1.33, 2.32, 44.24], [6.67, 2.32, 43.38], [8.0, 0.01, 42.51], [1.33, 2.32, 41.62], [6.67, 2.32, 40.73], [8.01, 0.01, 39.85], [1.33, 2.32, 38.96], [6.68, 2.32, 38.09], [8.0, 0.0, 37.19], [1.32, 2.3, 36.3], [-1.27, 2.31, 35.45], [8.01, -0.02, 34.45], [1.72, 2.2, 33.67], [5.33, 4.63, 46.65], [2.67, 4.63, 45.95], [4.0, 2.32, 45.31], [5.34, 4.63, 44.24], [2.67, 4.63, 43.38], [4.0, 2.32, 42.51], [5.34, 4.63, 41.62], [2.67, 4.63, 40.73], [4.0, 2.32, 39.85], [5.34, 4.63, 38.96], [2.65, 4.64, 38.1], [4.0, 2.31, 37.3], [5.33, 4.65, 36.32], [2.64, 4.69, 35.44], [4.01, 2.32, 34.94], [5.03, 4.35, 33.66], [5.33, 0.01, 46.65], [2.67, 0.01, 45.95], [-0.0, 4.63, 45.31], [5.34, 0.01, 44.24], [2.67, 0.01, 43.38], [-0.0, 4.63, 42.51], [5.34, 0.01, 41.62], [2.67, 0.01, 40.73], [-0.0, 4.63, 39.85], [5.34, 0.01, 38.96], [-1.35, 6.91, 38.1], [-0.01, 4.62, 37.15], [5.35, -0.0, 36.3], [-1.37, 6.9, 35.46], [-0.01, 4.63, 34.38], [5.26, 0.39, 33.67]], "largest_force_eV_per_A": 0.041}, "run_times": ["structure search with the learned potential PET-MAD and D3 (128 atoms): 206 s on 16 vCPUs (AMD EPYC).", "r²SCAN+rVV10 potentials and edges of a bulk crystal in our DFT code (5 atoms): 6 s on 16 vCPUs (AMD EPYC).", "HSE06 band edges of a bulk crystal in our DFT code (5 atoms): 8 s on 16 vCPUs (AMD EPYC).", "r²SCAN+rVV10 relaxation of a slab in our DFT code, 7 runs (48 to 128 atoms): 57 to 530 s each on 16 vCPUs (Intel Xeon).", "r²SCAN+rVV10 single point of a slab in our DFT code, 3 runs (128 atoms): 341 to 722 s each on 60 vCPUs (AMD EPYC, Intel Xeon).", "r²SCAN+rVV10 single point of a slab in our DFT code, 4 runs (48 to 80 atoms): 118 to 206 s each on 16 vCPUs (Intel Xeon)."]}